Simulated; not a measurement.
{"formula": "GaZrF5", "space_group": "P2_1/c", "property": "Bader charges", "method": {"name": "r²SCAN, with Bader's analysis of the density", "program": "our DFT code", "known_error": "In our tests on over 100 crystals, our DFT code's and VASP's mean charges of an element differed by 0.01 e in the median, and by about 0.3 e at most, in perchlorates, where our DFT code's match a calculation with all the electrons."}, "notes": ["A Bader charge is not an oxidation state: in a salt it's usually smaller, and in an alloy it also counts how the atoms share the space.", "Our own script averages the atoms' charges, and gives any maximum of the density on a bond between two like atoms of a non-metal or metalloid to those atoms.", "The remaining notes are on the crystal's structure and ground state.", "The gap of a halide in r²SCAN is typically 25 to 35% too narrow, by our tests."], "caution": "The crystal's structure or ground state is in some doubt; see the notes after the results.", "structure": {"cell": {"a": 6.698, "b": 8.001, "c": 7.87, "beta": 108.39}, "sites": [["Ga", "4e", 0.0295, 0.0984, 0.3353], ["Zr", "4e", 0.4911, 0.6607, 0.6622], ["F", "4e", 0.1843, 0.7084, 0.6405], ["F", "4e", 0.2017, 0.2236, 0.715], ["F", "4e", 0.3118, -0.002, 0.9516], ["F", "4e", 0.4816, 0.5632, 0.2054], ["F", "4e", 0.4983, 0.213, 0.5628]], "relaxed_in": "r²SCAN", "starting_structure": "a guess, made by putting other elements into another crystal's structure, and relaxing or resizing it with learned potentials"}, "values": {"mean_charges_e": {"Ga": 0.9, "Zr": 2.91, "F": -0.76}, "mean_basin_volumes_Å3": {"Ga": 22.6, "Zr": 9.3, "F": 13.6}}, "ground_state": {"method": "r²SCAN", "program": "our DFT code", "energy_above_hull_meV_per_atom": 90, "magnetic_order": "none"}, "notes_on_the_results": {"notes": ["The remaining notes are on the crystal's structure and ground state.", "The crystal's relaxation moved far from the starting structure."]}, "run_times": {"this_property": ["Our DFT code, r²SCAN single point with Bader charges (28 atoms, 120 k-points): 20 s on 16 vCPUs (AMD EPYC)."]}}